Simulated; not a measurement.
{"material": "amorphous Si₅₈Y₃₇Al₅ oxynitride with 23% N", "family": "silicate, aluminate and oxynitride glasses", "design": {"Al": 5, "Mg": 0, "Sr": 0, "La": 0, "Y": 37, "Sc": 0, "Ta": 0, "Ti": 0, "nitrogen": 23}, "nominal_atomic_percent": {"Si": 22.26, "Y": 14.2, "Al": 1.92, "O": 47.45, "N": 14.17}, "method": "One small cell of this glass, which a learned potential quenched from the melt. r²SCAN in the DFT code relaxed the atoms without spin, in a cell whose volume the potential had set, and HSE06 was run on the result. A gap lies between a cell's highest filled and lowest empty levels at Γ, so tail and defect states count. The formation energy is from the elements' crystals and O₂ and N₂ molecules, with no correction. The quench is many orders of magnitude faster than any real melt's, and the glass has no hydrogen or pores, so a deposited film may be denser or lighter. This composition may crystallise, unmix or lose nitrogen when it is really melted.", "check_against_measurements": "None of these values has been checked against measurements.", "atoms_in_the_cell": {"Al": 1, "N": 11, "O": 39, "Si": 18, "Y": 12}, "shows_crystalline_order": false, "formation_energy_ev_per_atom": -2.83, "r2scan_gap_ev": 3.584, "hse06_gap_ev": 4.525, "relaxation": {"converged": true, "steps": 7, "energy_change_ev": -0.102, "largest_force_left_ev_per_angstrom": 0.049}, "structure_from_the_learned_potential": {"cubic_cell_side_angstrom": 10.203, "positions_angstrom": {"Al": [[1.0, 1.193, 6.122]], "N": [[9.531, 8.279, 5.202], [10.086, 8.318, 8.163], [4.459, 3.358, 7.344], [5.097, 1.362, 5.584], [6.48, 8.126, 1.417], [7.808, 4.172, 9.36], [0.512, 6.013, 9.943], [5.389, 0.065, 2.941], [6.669, 6.798, 9.125], [0.988, 6.714, 2.747], [0.61, 8.589, 0.759]], "O": [[1.238, 1.274, 1.535], [7.499, 2.607, 6.237], [6.661, 5.166, 7.081], [5.119, 4.235, 0.099], [9.046, 5.86, 7.749], [3.073, 6.978, 4.445], [9.467, 3.711, 3.501], [6.754, 2.488, 3.806], [7.468, 7.547, 3.876], [2.871, 9.666, 2.727], [5.633, 6.038, 2.748], [3.773, 8.353, 8.716], [0.02, 0.529, 9.343], [0.356, 3.001, 9.573], [8.986, 1.747, 1.041], [8.663, 9.974, 3.153], [2.948, 6.927, 0.92], [4.12, 5.916, 7.012], [4.068, 0.235, 0.514], [1.513, 9.55, 6.333], [2.569, 1.92, 6.385], [0.192, 2.788, 6.628], [3.105, 4.697, 3.046], [3.672, 2.128, 2.46], [6.006, 9.469, 9.432], [1.32, 4.977, 4.817], [6.684, 1.825, 9.381], [8.261, 5.922, 2.195], [1.032, 4.085, 1.402], [2.521, 4.45, 9.157], [7.098, 9.891, 5.116], [4.633, 8.884, 5.111], [0.752, 1.211, 4.328], [9.51, 0.416, 6.628], [6.807, 3.0, 1.402], [8.3, 9.115, 10.028], [5.431, 4.175, 5.095], [4.095, 0.646, 8.087], [1.432, 6.343, 7.299]], "Si": [[6.892, 8.177, 9.985], [6.161, 2.665, 5.301], [0.187, 6.628, 8.301], [7.543, 5.561, 8.404], [3.953, 0.561, 2.148], [9.912, 9.118, 9.666], [10.134, 9.071, 6.588], [5.507, 10.172, 4.659], [4.413, 9.764, 9.244], [5.166, 4.7, 6.682], [1.207, 4.417, 10.052], [6.982, 6.891, 2.414], [4.115, 1.788, 6.927], [2.177, 5.862, 3.694], [6.454, 3.325, 10.002], [8.2, 8.938, 4.373], [1.286, 7.057, 1.051], [0.235, 1.614, 0.355]], "Y": [[1.658, 2.92, 3.122], [5.144, 3.879, 2.642], [0.728, 9.526, 2.867], [3.165, 7.947, 6.493], [8.811, 1.924, 4.523], [2.058, 4.171, 6.906], [4.321, 7.959, 2.883], [8.866, 4.027, 1.352], [8.692, 2.265, 8.034], [4.2, 6.083, 9.458], [9.519, 5.958, 4.159], [7.066, 0.545, 1.234]]}}, "structure_relaxed_by_dft": {"cubic_cell_side_angstrom": 10.203, "positions_angstrom": {"Al": [[1.012, 1.185, 6.137]], "N": [[9.533, 8.279, 5.207], [10.078, 8.308, 8.17], [4.465, 3.374, 7.372], [5.101, 1.384, 5.585], [6.478, 8.136, 1.409], [7.767, 4.145, 9.313], [0.484, 6.001, 9.945], [5.39, 0.073, 2.94], [6.691, 6.785, 9.133], [0.968, 6.694, 2.751], [0.596, 8.575, 0.784]], "O": [[1.224, 1.276, 1.534], [7.497, 2.622, 6.225], [6.67, 5.182, 7.047], [5.104, 4.255, 0.099], [9.063, 5.845, 7.739], [3.052, 7.013, 4.432], [9.485, 3.701, 3.474], [6.769, 2.473, 3.79], [7.478, 7.555, 3.858], [2.876, 9.66, 2.72], [5.656, 6.05, 2.748], [3.76, 8.352, 8.733], [0.042, 0.518, 9.35], [0.312, 3.008, 9.592], [8.959, 1.744, 1.028], [8.685, 9.966, 3.17], [2.925, 6.892, 0.931], [4.126, 5.915, 7.003], [4.096, 0.214, 0.526], [1.516, 9.528, 6.334], [2.58, 1.921, 6.421], [0.201, 2.787, 6.649], [3.104, 4.707, 3.079], [3.666, 2.125, 2.454], [6.012, 9.457, 9.41], [1.305, 4.996, 4.824], [6.619, 1.816, 9.416], [8.273, 5.922, 2.183], [1.04, 4.094, 1.41], [2.497, 4.433, 9.139], [7.096, 9.891, 5.117], [4.643, 8.898, 5.109], [0.773, 1.221, 4.341], [9.529, 0.417, 6.632], [6.801, 3.044, 1.392], [8.309, 9.124, 10.028], [5.439, 4.169, 5.091], [4.113, 0.631, 8.082], [1.446, 6.348, 7.313]], "Si": [[6.9, 8.179, 9.974], [6.173, 2.669, 5.273], [0.193, 6.621, 8.3], [7.55, 5.561, 8.385], [3.944, 0.559, 2.153], [9.923, 9.109, 9.674], [10.132, 9.07, 6.595], [5.513, 10.194, 4.663], [4.422, 9.753, 9.244], [5.175, 4.703, 6.673], [1.2, 4.413, 10.053], [6.999, 6.896, 2.399], [4.128, 1.794, 6.944], [2.167, 5.871, 3.714], [6.419, 3.328, 9.993], [8.2, 8.938, 4.381], [1.262, 7.04, 1.056], [0.215, 1.601, 0.358]], "Y": [[1.652, 2.928, 3.112], [5.14, 3.895, 2.617], [0.737, 9.504, 2.906], [3.185, 7.945, 6.497], [8.835, 1.919, 4.524], [2.098, 4.163, 6.914], [4.366, 7.983, 2.893], [8.851, 4.03, 1.322], [8.667, 2.28, 8.035], [4.192, 6.087, 9.458], [9.497, 5.956, 4.144], [7.035, 0.549, 1.209]]}}, "run_times": ["a learned potential's quench at 7 K/ps in LAMMPS, 4 melts to a run, 4 runs (399 to 401 atoms): 4,493 to 4,525 s each on 4 vCPUs (AMD EPYC).", "a learned potential's quench of 6 small cells in LAMMPS (78 atoms): 238 s on 4 vCPUs (AMD EPYC).", "r²SCAN relaxation, 6 runs (78 to 81 atoms): 26 to 62 s each on 16 vCPUs (AMD EPYC, Intel Xeon).", "r²SCAN single point, 6 runs (78 to 81 atoms): 9 to 22 s each on 16 vCPUs (AMD EPYC, Intel Xeon).", "HSE06 single point, 6 runs (78 to 81 atoms): 28 to 82 s each on 16 vCPUs (AMD EPYC, Intel Xeon)."]}